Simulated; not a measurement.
{"material": "P6₃/mcm Sc₅Ge₃(0001) on F-43m GaAs(111)B", "family": "metals on semiconductors and insulators", "design": {"substrate": "GaAs", "film": "Sc5Ge3", "fit": 1}, "method": "One abrupt interface between two stoichiometric slabs in vacuum, at 0 K, with the film strained to the substrate. Indices are on the axes of each space group's standard setting. Each crystal was relaxed beforehand in r²SCAN+rVV10 in VASP. The learned potential PET-MAD ranked its faces and endings, and with D3 chose the arrangement, and but for magnetic metals and some other magnets set the film's thinning and inner displacements and each slab's far face, which DFT holds as they are. r²SCAN+rVV10 in our DFT code (PAW, 480 eV, dipole correction) relaxed up to 6 Å on each side of the interface, and the same atoms of each slab alone, for up to three pairs of endings. The values are those of the pair with the highest work of separation less the cost of its two cuts, which is the potential's less what the bare slabs gain in DFT. Band edges are those of the unstrained bulk crystals in HSE06, plus any spin–orbit shift from r²SCAN in VASP, lined up by the atoms' potentials in each slab's middle, and followed to the interface along any field there.", "check_against_measurements": {"summary": "The barriers were compared with published measurements on 249 pairs, whatever face was measured and with a pair's two barriers related by its measured gap, and were 0.45 eV off for electrons and 0.53 for holes (root mean square), with the largest misses on wide gaps. Their differences between two substrates under one metal beat predicting none, though for electrons only narrowly without the gaps of over 5 eV, but those between two metals on one substrate didn't: they were 0.44 eV off against 0.38, though 70% of those measured at 0.2 eV or more had the right sign. The works were compared with those of 62 pairs, mostly from liquid drops on ceramics or glass and then raised by 28% (the median by which the solid metals' calculated surface energies exceed their liquids' measured surface tensions), and were 0.76 J/m² too high on average, most of all on nitrides, SiC and diamond, and their differences were worse than predicting none (1.04 against 0.54 J/m²). The dipole is unchecked. Where two metals' barriers were calculated to differ by 0.65 eV or more, the measured difference was typically a third of that, so a ranking of metals is the calculation's, and may not hold in real contacts. The 25 electron barriers that were calculated at 0.6 eV or less, with 1.5 eV or more for holes, were 0.5 eV too low on average. About a fifth of the library was added after this comparison: most of its magnets, ordered alloys and semimetals, every crystal of over 24 atoms, and those with Pr, Nd or a noble gas. Eleven electron barriers with those metals, seven of them Cr's, were then 0.77 eV off, or 0.43 without Cr on BN, which was 2.2 eV too low. Three more were stopped unfinished.", "properties": {"electron barrier": {"bar": "missed, with an error in a change of substrate of 0.63 eV, against a bar of 0.40 and 1.31 for predicting no change", "least_change_taken_as_resolved": "0.65 eV"}, "hole barrier": {"bar": "missed, with an error in a change of substrate of 0.80 eV, against a bar of 0.40 and 1.71 for predicting no change", "least_change_taken_as_resolved": "0.8 eV"}}, "failed": {"a barrier's change between two metals on one substrate": "an error of 0.44 eV, against a bar of 0.40 and 0.38 for predicting no change", "work of separation": "an error in a change of 1.04 J/m², against a bar of 0.45 and 0.54 for predicting no change"}}, "known_limit": "Against measurements of liquid metals on crystals with a gap, this method's works of separation did worse than predicting no change. They are those of ideal, clean faces, and can be many times the measured ones, above all on diamond, SiC and nitrides. Our DFT code often warns that a k-mesh, which is shifted off Γ, lacks the crystal's symmetry. For 107 bulk crystals with that warning, the HSE06 gaps were within 0.1 eV of VASP's. Its effect on the slabs is untested.", "warnings": ["Nothing tests how far the two crystals would react in time, or whether this interface could be grown. Other faces, endings or oxygen contents can give very different values."], "caution": "Some of these results are doubtful; see the notes after them.", "substrate": {"formula": "GaAs", "space_group": "F-43m", "lattice_lengths_A": [5.65, 5.65, 5.65], "face": "(111)B", "cells_in_the_ending": 4, "outer_planes_before_relaxing": "Ga, As₄ at 2.4 Å", "on_the_relaxed_bare_face": "each element's outermost atom lies at a depth of 0.0 Å for Ga and 1.0 Å for As", "hse06_gap_eV": 1.31, "r2scan_rvv10_gap_without_spin_orbit_coupling_eV": 1.02, "spin_orbit_coupling_included": true, "bare_ionisation_energy_eV": 4.86, "bare_electron_affinity_eV": 3.55}, "film": {"formula": "Sc5Ge3", "space_group": "P6_3/mcm", "lattice_lengths_A": [7.926, 7.926, 5.889], "face": "(0001)", "cells_in_the_ending": 1, "outer_planes_before_relaxing": "Sc₂, Sc₃Ge₃ at 1.5 Å, Sc₂ at 2.9 Å", "on_the_relaxed_bare_face": "each element's outermost atom lies at a depth of 0.0 Å for Sc and 1.3 Å for Ge", "note": "The lattice lengths are the unstrained crystal's, and the bare levels the strained film's.", "bare_work_function_eV": 2.42}, "fit": "1 cell of Sc₅Ge₃(0001) on 4 of GaAs(111)B, with [2-1-10] along [10-1], in 55.3 Å² and 88 atoms; the film is strained by +0.8% and +0.8% in the plane and −0.3% along its normal", "values": {"electron_barrier_eV": 0.53, "hole_barrier_eV": 0.78, "work_of_separation_J_per_m2": 2.31, "shortest_distance_across_A": 2.5, "interface_dipole_eV": -1.66}, "standard_errors": {"work_of_separation_J_per_m2": 0.05, "electron_barrier_eV": 0.15, "hole_barrier_eV": 0.15, "interface_dipole_eV": 0.65, "shortest_distance_across_A": 0.09}, "definitions": {"electron_barrier_eV": "The substrate's conduction edge less the Fermi level.", "hole_barrier_eV": "The Fermi level less the substrate's valence edge.", "work_of_separation_J_per_m2": "The energy to part the interface into two relaxed slabs, with the film still strained.", "shortest_distance_across_A": "The shortest distance between an atom of the substrate and one of the film.", "interface_dipole_eV": "How far joining raises the film's levels against the substrate's, from where a common vacuum level puts them.", "standard_errors": "Rough allowances for tied endings, a field in a slab, charge in r²SCAN's bands or a semimetal's gap on the k-mesh. They aren't statistical, and leave out the method's own error."}, "search": ["the learned potential PET-MAD, with D3's dispersion, relaxed 64 placings of 6 pairs of endings, and has a work of separation of 2.33 J/m² for this one", "GaAs(111)B is made neutral by a partly filled outer plane, and ends, before relaxing and in 4 cells of its face, in Ga, As₄ at 2.4 Å", "Sc₅Ge₃ ends, before relaxing and in one cell of its face, in Sc₂, Sc₃Ge₃ at 1.5 Å, Sc₂ at 2.9 Å"], "other_endings": ["in the same DFT with GaAs ending in As₃, Ga₄ at 0.8 Å, which ranks 0.03 J/m² behind: electron barrier 0.82 eV, hole barrier 0.48 eV, dipole −2.95 eV and work of separation 2.40 J/m², with a bare ionisation energy of 5.85 eV for GaAs and Sc–As nearest across (its joined cell's furthest atom, of As, moved 1.37 Å; less sure, for states deep in a bare slab's gap and a rearranged joined cell)", "in the same DFT with Sc₅Ge₃ ending in Sc, Sc₃Ge₃ at 1.5 Å, Sc₂ at 2.9 Å (the cut goes through a plane of Sc₂, and leaves it partly filled, with Sc), which ranks 0.33 J/m² behind: electron barrier 0.30 eV, hole barrier 1.01 eV, dipole −1.11 eV and work of separation 1.96 J/m², with a bare work function of 2.73 eV for Sc₅Ge₃ and Sc–Ga nearest across (its joined cell's furthest atom, of Ga, moved 0.31 Å; less sure, for charge in r²SCAN's own bands, states deep in a bare slab's gap and a rearranged bare slab)", "another pair of endings ties with the first, in this ranking or in the potential's alone, so its values could have come first"], "bonding": "shortest distance across 2.50 Å (Sc–Ga, the film's atom first); contacts within 1.17 times their covalent radii and 0.7 Å of both atoms' shortest: Sc–Ga 9.0 per nm² at 2.50–3.30 Å, Sc–As 7.2 per nm² at 2.73–2.94 Å", "structure": {"cell_A": [[7.99, 0.0, 0.0], [-3.995, 6.919, 0.0], [0.0, 0.0, 46.08]], "symbols": "Ga Ga Ga As As As As Ga Ga Ga Ga As As As As Ga Ga Ga Ga As As As As Ga Ga Ga Ga As As As As Ga Ga Ga Ga As As As As Ga Ga Ga Ga As As As As Ga Ga Ga Ga As As As As Ga Sc Sc Sc Ge Ge Ge Sc Sc Sc Sc Sc Ge Ge Ge Sc Sc Sc Sc Sc Ge Ge Ge Sc Sc Sc Sc Sc Ge Ge Ge Sc Sc", "substrate_atoms": 56, "positions_from_the_learned_potential_A": [[2.15, 5.67, 6.92], [3.99, 2.48, 6.93], [-2.15, 5.67, 6.93], [-1.75, 3.31, 7.01], [-0.0, 0.29, 7.01], [1.74, 3.31, 7.01], [-0.0, 6.91, 7.07], [0.0, 0.0, 9.49], [-1.99, 3.45, 9.49], [0.0, 6.92, 9.57], [1.99, 3.45, 9.49], [0.0, 4.6, 10.36], [1.99, 1.16, 10.36], [4.0, 4.61, 10.35], [6.0, 1.15, 10.36], [2.0, 1.15, 12.79], [-0.0, 4.61, 12.79], [5.99, 1.15, 12.79], [3.99, 4.61, 12.79], [2.0, 5.77, 13.61], [3.99, 2.31, 13.61], [-2.0, 5.77, 13.61], [-0.0, 2.31, 13.61], [3.99, 2.31, 16.06], [2.0, 5.77, 16.06], [0.0, 2.31, 16.06], [-2.0, 5.77, 16.06], [0.0, 0.0, 16.87], [5.99, 3.46, 16.87], [3.99, 0.0, 16.87], [2.0, 3.46, 16.87], [5.99, 3.46, 19.32], [0.0, 0.0, 19.32], [2.0, 3.46, 19.32], [3.99, 0.0, 19.32], [2.0, 1.15, 20.13], [-0.0, 4.61, 20.13], [5.99, 1.15, 20.13], [3.99, 4.61, 20.13], [-0.0, 4.61, 22.58], [2.0, 1.15, 22.58], [3.99, 4.61, 22.58], [5.99, 1.15, 22.58], [4.0, 2.3, 23.39], [1.99, 5.78, 23.36], [-0.01, 2.29, 23.4], [-1.98, 5.77, 23.41], [1.95, 5.78, 25.77], [4.03, 2.27, 25.83], [-1.88, 5.71, 25.84], [-0.04, 2.23, 25.84], [6.01, 3.4, 26.84], [4.0, 6.82, 26.73], [1.96, 3.44, 26.47], [4.02, 0.05, 26.95], [2.34, 3.8, 28.78], [4.25, 2.93, 39.16], [1.09, 1.11, 39.14], [1.09, 4.76, 39.15], [-0.87, 2.93, 39.15], [3.65, 5.53, 39.15], [3.65, 0.32, 39.15], [-1.86, 5.24, 37.99], [6.14, 0.62, 37.99], [0.18, 2.93, 36.36], [3.12, 4.63, 36.36], [3.12, 1.23, 36.36], [5.26, 2.93, 36.38], [0.58, 0.23, 36.37], [0.58, 5.63, 36.38], [6.14, 0.62, 34.94], [-1.85, 5.24, 34.94], [4.09, 2.9, 33.53], [1.16, 1.23, 33.45], [1.15, 4.6, 33.54], [-0.99, 2.92, 33.45], [3.71, 5.63, 33.54], [3.7, 0.2, 33.41], [-1.83, 5.21, 31.91], [6.08, 0.65, 31.94], [0.18, 2.9, 30.64], [3.11, 4.58, 31.01], [3.09, 1.23, 30.49], [5.28, 2.91, 30.56], [0.54, 0.2, 30.59], [0.57, 5.62, 30.59], [6.26, 0.09, 28.79], [-2.67, 5.19, 28.74]], "relaxed_positions_A": [[2.15, 5.67, 6.92], [3.99, 2.48, 6.93], [-2.15, 5.67, 6.93], [-1.75, 3.31, 7.01], [-0.0, 0.29, 7.01], [1.74, 3.31, 7.01], [-0.0, 6.91, 7.07], [0.0, 0.0, 9.49], [-1.99, 3.45, 9.49], [0.0, 6.92, 9.57], [1.99, 3.45, 9.49], [0.0, 4.6, 10.36], [1.99, 1.16, 10.36], [4.0, 4.61, 10.35], [6.0, 1.15, 10.36], [2.0, 1.15, 12.79], [0.0, 4.61, 12.79], [5.99, 1.15, 12.79], [3.99, 4.61, 12.79], [2.0, 5.77, 13.61], [3.99, 2.31, 13.61], [-2.0, 5.77, 13.61], [0.0, 2.31, 13.61], [3.99, 2.31, 16.06], [2.0, 5.77, 16.06], [0.0, 2.31, 16.06], [-2.0, 5.77, 16.06], [0.0, 0.0, 16.87], [5.99, 3.46, 16.87], [3.99, 0.0, 16.87], [2.0, 3.46, 16.87], [5.99, 3.46, 19.32], [0.0, 0.0, 19.32], [2.0, 3.46, 19.32], [3.99, 0.0, 19.32], [2.0, 1.15, 20.13], [0.0, 4.61, 20.13], [5.99, 1.15, 20.13], [3.99, 4.61, 20.13], [0.0, 4.61, 22.58], [2.0, 1.15, 22.58], [3.99, 4.61, 22.58], [5.99, 1.15, 22.58], [4.01, 2.3, 23.4], [1.99, 5.78, 23.36], [-0.01, 2.29, 23.4], [-1.99, 5.77, 23.4], [1.95, 5.77, 25.78], [4.06, 2.27, 25.85], [-1.88, 5.72, 25.83], [-0.03, 2.23, 25.86], [6.03, 3.43, 26.81], [4.0, 6.82, 26.72], [1.98, 3.43, 26.48], [4.03, 0.04, 26.92], [2.34, 3.77, 28.81], [4.24, 2.93, 39.22], [1.08, 1.11, 39.21], [1.08, 4.75, 39.21], [-0.88, 2.93, 39.21], [3.63, 5.53, 39.22], [3.63, 0.32, 39.21], [-1.87, 5.24, 38.05], [6.12, 0.62, 38.05], [0.17, 2.93, 36.42], [3.11, 4.63, 36.42], [3.11, 1.23, 36.42], [5.25, 2.93, 36.44], [0.57, 0.23, 36.44], [0.57, 5.63, 36.44], [6.12, 0.62, 35.0], [-1.86, 5.23, 35.0], [4.07, 2.91, 33.59], [1.15, 1.23, 33.51], [1.14, 4.61, 33.6], [-1.02, 2.91, 33.51], [3.7, 5.63, 33.58], [3.69, 0.18, 33.48], [-1.83, 5.2, 31.97], [6.06, 0.67, 31.99], [0.2, 2.91, 30.71], [3.1, 4.59, 31.04], [3.07, 1.26, 30.56], [5.28, 2.91, 30.55], [0.52, 0.18, 30.62], [0.55, 5.64, 30.61], [6.26, 0.05, 28.84], [-2.71, 5.17, 28.78]], "largest_force_eV_per_A": 0.021}, "notes_on_the_results": {"warnings": ["Alone, the slab of GaAs has states deep in its gap, as a face that isn't fully reconstructed does. Its bare levels, the dipole and the work may therefore be far from a real surface's, and so may the line-up where the crystals hardly bond.", "Alone, the slab of GaAs has rearranged, moving an atom of Ga by 2.6 Å. Its bare levels are that slab's, and the work is measured against it."]}, "run_times": ["structure search with the learned potential PET-MAD and D3 (88 atoms): 278 s on 16 vCPUs (AMD EPYC).", "r²SCAN+rVV10 potentials and edges of a bulk crystal in our DFT code (2 atoms): 9 s on 16 vCPUs (Intel Xeon).", "HSE06 band edges of a bulk crystal in our DFT code (2 atoms): 11 s on 16 vCPUs (Intel Xeon).", "r²SCAN+rVV10 relaxation of a slab in our DFT code, 7 runs (32 to 88 atoms): 45 to 223 s each on 16 vCPUs (Intel Xeon).", "r²SCAN+rVV10 single point of a slab in our DFT code, 7 runs (32 to 88 atoms): 51 to 728 s each on 16 vCPUs (Intel Xeon)."]}